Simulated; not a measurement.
{"material": "Pa-3 CuS₂(110) on Ama2 Sr₂SnS₄(010)", "family": "metals on semiconductors and insulators", "design": {"substrate": "Sr2SnS4", "film": "CuS2", "fit": 1}, "method": "One abrupt interface between two stoichiometric slabs in vacuum, at 0 K, with the film strained to the substrate. Each crystal was relaxed beforehand in r²SCAN+rVV10 in VASP. The learned potential PET-MAD ranked its faces and endings, and with D3 chose the arrangement, and but for a ferromagnet set the film's thinning and inner displacements and each slab's far face, which DFT holds as they are. r²SCAN+rVV10 in our DFT code (PAW, 480 eV, dipole correction) relaxed up to 6 Å on each side of the interface, and the same atoms of each slab alone, for up to three pairs of endings. The values are those of the pair with the highest work of separation less what its two cuts cost in the potential. Band edges are those of the unstrained bulk crystals in HSE06, plus any spin–orbit shift from r²SCAN in VASP, lined up by the atoms' potentials in each slab's middle, and followed to the interface along any field there.", "check_against_measurements": {"summary": "The barriers were compared with published measurements on 249 pairs, whatever face was measured and with a pair's two barriers related by its measured gap, and were 0.45 eV off for electrons and 0.53 for holes (root mean square), with the largest misses on wide gaps. Their differences between two substrates under one metal beat predicting none, though for electrons only narrowly without the gaps of over 5 eV, but those between two metals on one substrate didn't: they were 0.44 eV off against 0.38, though 70% of those measured at 0.2 eV or more had the right sign. The works were compared with those of 62 pairs, mostly from liquid drops on ceramics or glass and then raised by 28% (the median by which the solid metals' calculated surface energies exceed their liquids' measured surface tensions), and were 0.76 J/m² too high on average, most of all on nitrides, SiC and diamond, and their differences were worse than predicting none (1.04 against 0.54 J/m²). The dipole is unchecked. Where two metals' barriers were calculated to differ by 0.65 eV or more, the measured difference was typically a third of that, so a ranking of metals is the calculation's, and may not hold in real contacts. The 25 electron barriers that were calculated at 0.6 eV or less, with 1.5 eV or more for holes, were 0.5 eV too low on average. About a fifth of the library was added after this comparison: most of its magnets, ordered alloys and semimetals, every crystal of over 24 atoms, and those with Pr, Nd or a noble gas. Eleven electron barriers with those metals, seven of them Cr's, were then 0.77 eV off, or 0.43 without Cr on BN, which was 2.2 eV too low. Three more were stopped unfinished.", "properties": {"electron barrier": {"bar": "missed, with an error in a change of substrate of 0.63 eV, against a bar of 0.40 and 1.31 for predicting no change", "least_change_taken_as_resolved": "0.65 eV"}, "hole barrier": {"bar": "missed, with an error in a change of substrate of 0.80 eV, against a bar of 0.40 and 1.71 for predicting no change", "least_change_taken_as_resolved": "0.8 eV"}}, "failed": {"a barrier's change between two metals on one substrate": "an error of 0.44 eV, against a bar of 0.40 and 0.38 for predicting no change", "work of separation": "an error in a change of 1.04 J/m², against a bar of 0.45 and 0.54 for predicting no change"}}, "known_limit": "An outer plane is only partly filled on Sr₂SnS₄(010) (which keeps Sr of a plane of Sr₂). Such a face's bare levels may be far from a real surface's, and so may the line-up where the crystals hardly bond. Against measurements of liquid metals on crystals with a gap, this method's works of separation did worse than predicting no change. They are those of ideal, clean faces, and can be many times the measured ones, above all on diamond, SiC and nitrides.", "warnings": ["Nothing tests whether the two crystals would react, or whether this interface could be grown. Other faces, endings or oxygen contents can give very different values."], "substrate": {"formula": "Sr2SnS4", "space_group": "Ama2", "lattice_lengths_A": [9.994, 10.327, 7.275], "face": "(010)", "cells_in_the_ending": 1, "outer_planes_before_relaxing": "Sr, S₂ at 0.7 Å, Sr at 2.0 Å, SnS₂ at 2.3 Å", "hse06_gap_eV": 3.59, "spin_orbit_coupling_included": true, "bare_ionisation_energy_eV": 5.41, "bare_electron_affinity_eV": 1.83}, "film": {"formula": "CuS2", "space_group": "Pa-3", "lattice_lengths_A": [5.761, 5.761, 5.761], "face": "(110)", "cells_in_the_ending": 1, "outer_planes_before_relaxing": "S, Cu₂S₂ at 0.8 Å, S at 1.6 Å, S at 2.0 Å", "bare_work_function_eV": 5.42}, "fit": "3 cells of CuS₂(110) on 2 of Sr₂SnS₄(010), with [1-11] along [100], in 145.4 Å² and 220 atoms; the film is strained by +3.1% and +0.2% in the plane and −1.1% along its normal", "values": {"electron_barrier_eV": 2.49, "hole_barrier_eV": 1.1, "work_of_separation_J_per_m2": 0.75, "shortest_distance_across_A": 2.23, "interface_dipole_eV": 1.1}, "standard_errors": {}, "definitions": {"electron_barrier_eV": "The substrate's conduction edge less the Fermi level.", "hole_barrier_eV": "The Fermi level less the substrate's valence edge.", "work_of_separation_J_per_m2": "The energy to part the interface into two relaxed slabs, with the film still strained.", "shortest_distance_across_A": "The shortest distance between an atom of the substrate and one of the film.", "interface_dipole_eV": "How far joining raises the film's levels against the substrate's, from where a common vacuum level puts them."}, "search": ["the learned potential PET-MAD, with D3's dispersion, relaxed 32 placings, and has a work of separation of 0.80 J/m² for this one", "Sr₂SnS₄ ends, before relaxing and in one cell of its face, in Sr, S₂ at 0.7 Å, Sr at 2.0 Å, SnS₂ at 2.3 Å", "CuS₂ ends, before relaxing and in one cell of its face, in S, Cu₂S₂ at 0.8 Å, S at 1.6 Å, S at 2.0 Å"], "other_endings": [], "bonding": "shortest distance across 2.23 Å (Cu–S, the film's atom first); contacts within 1.17 times their covalent radii and 0.7 Å of both atoms' shortest: Cu–S 2.8 per nm² at 2.23–2.30 Å, S–Sr 8.9 per nm² at 2.89–3.46 Å, Cu–Sr 0.7 per nm² at 3.79 Å", "structure": {"cell_A": [[0.0, 9.994, 0.0], [-14.55, 0.0, 0.0], [0.0, 0.0, 46.08]], "symbols": "Sr S S Sr Sn S S S S Sn Sr S S Sr Sr S S Sr Sn S S S S Sn Sr S S Sr Sr S S Sr Sn S S S S Sn Sr S S Sr Sr S S Sr Sn S S S S Sn Sr S S Sr Sr S S Sr Sn S S S S Sn Sr S S Sr Sr S S Sr Sn S S S S Sn Sr S S Sr Sr S S Sr Sn S S S S Sn Sr S S Sr Sr S S Sr Sn S S S S Sn Sr S S Sr S Cu Cu S S S S Cu Cu S S S S Cu Cu S S S S Cu Cu S S S S Cu Cu S S S S Cu Cu S S S S Cu Cu S S S S Cu Cu S S S S Cu Cu S S S S Cu Cu S S S S Cu Cu S S S S Cu Cu S S S S Cu Cu S S S S Cu Cu S S S S Cu Cu S S S S Cu Cu S S S S Cu Cu S S S S Cu Cu S S S", "substrate_atoms": 112, "positions_from_the_learned_potential_A": [[-14.34, 0.11, 6.96], [-1.4, 2.49, 7.07], [-6.11, 7.4, 7.0], [-3.58, 7.24, 8.48], [-3.17, 2.5, 8.65], [-4.82, 0.71, 8.67], [-4.57, 4.45, 8.71], [-1.41, 9.2, 9.12], [-1.3, 5.47, 9.42], [-7.17, 7.33, 9.18], [-6.92, 2.99, 9.59], [-2.18, 2.35, 10.86], [-5.43, 7.45, 10.86], [-3.7, 9.96, 11.52], [-3.49, 4.91, 11.6], [-5.37, 2.5, 12.17], [-2.29, 7.5, 12.26], [-6.99, 7.5, 13.5], [-7.08, 2.5, 13.84], [-1.2, 0.55, 13.87], [-1.2, 4.45, 13.87], [-4.84, 9.45, 14.36], [-4.84, 5.55, 14.36], [-3.44, 7.5, 14.39], [-3.35, 2.5, 14.73], [-5.93, 2.5, 15.98], [-1.73, 7.5, 16.07], [-0.0, 0.0, 16.7], [-0.0, 5.0, 16.7], [-1.73, 2.5, 17.33], [-5.93, 7.5, 17.42], [-3.35, 7.5, 18.67], [-3.44, 2.5, 19.0], [-4.84, 0.55, 19.03], [-4.84, 4.45, 19.03], [-1.2, 9.45, 19.53], [-1.2, 5.55, 19.53], [-7.08, 7.5, 19.56], [-6.99, 2.5, 19.9], [-2.29, 2.5, 21.14], [-5.37, 7.5, 21.23], [-3.58, 9.97, 21.86], [-3.7, 4.93, 21.9], [-5.41, 2.46, 22.56], [-2.25, 7.39, 22.56], [-7.03, 7.88, 23.85], [-7.19, 2.37, 24.16], [-1.35, 0.43, 24.02], [-1.46, 4.21, 24.22], [-4.73, 9.49, 24.7], [-5.06, 5.71, 24.49], [-3.44, 7.48, 24.66], [-3.38, 2.18, 25.31], [-6.02, 2.39, 26.32], [-1.72, 7.54, 26.32], [-14.39, 5.19, 26.49], [-7.07, 0.11, 6.96], [-8.68, 2.49, 7.07], [-13.38, 7.4, 7.0], [-10.85, 7.24, 8.48], [-10.45, 2.5, 8.65], [-12.1, 0.71, 8.67], [-11.85, 4.45, 8.71], [-8.69, 9.2, 9.12], [-8.58, 5.47, 9.42], [-14.44, 7.33, 9.18], [-14.2, 2.99, 9.59], [-9.45, 2.35, 10.86], [-12.71, 7.45, 10.86], [-10.97, 9.96, 11.52], [-10.77, 4.91, 11.6], [-12.64, 2.5, 12.17], [-9.57, 7.5, 12.26], [-14.27, 7.5, 13.5], [-14.35, 2.5, 13.84], [-8.48, 0.55, 13.87], [-8.48, 4.45, 13.87], [-12.11, 9.45, 14.36], [-12.11, 5.55, 14.36], [-10.72, 7.5, 14.39], [-10.63, 2.5, 14.73], [-13.21, 2.5, 15.98], [-9.01, 7.5, 16.07], [-7.28, 0.0, 16.7], [-7.28, 5.0, 16.7], [-9.01, 2.5, 17.33], [-13.21, 7.5, 17.42], [-10.63, 7.5, 18.67], [-10.72, 2.5, 19.0], [-12.11, 0.55, 19.03], [-12.11, 4.45, 19.03], [-8.48, 9.45, 19.53], [-8.48, 5.55, 19.53], [-14.35, 7.5, 19.56], [-14.27, 2.5, 19.9], [-9.57, 2.5, 21.14], [-12.64, 7.5, 21.23], [-10.8, 9.94, 21.86], [-11.01, 4.91, 21.88], [-12.71, 2.39, 22.55], [-9.54, 7.34, 22.55], [-14.25, 7.97, 23.84], [-14.51, 2.33, 24.13], [-8.56, 0.45, 23.95], [-8.62, 4.24, 24.41], [-11.87, 9.43, 24.76], [-12.33, 5.61, 24.49], [-10.69, 7.35, 24.69], [-10.69, 2.25, 25.24], [-13.38, 2.38, 26.28], [-9.0, 7.08, 26.37], [-6.68, 5.15, 26.84], [-4.65, 1.32, 39.12], [-5.39, 5.82, 37.78], [-3.1, 2.54, 37.97], [-7.68, 5.24, 38.21], [-3.07, 6.57, 38.22], [-0.95, 3.88, 37.63], [-4.68, 3.84, 37.04], [-4.14, 9.28, 36.26], [-1.8, 5.82, 36.28], [-5.61, 7.33, 36.16], [-2.71, 1.27, 36.15], [-3.69, 4.56, 35.4], [-7.32, 4.58, 35.08], [-2.97, 2.59, 34.19], [-5.38, 5.91, 34.23], [-5.41, 1.93, 34.25], [-0.52, 3.24, 34.24], [-3.44, 7.24, 33.43], [-7.08, 7.24, 33.05], [-1.74, 5.89, 32.26], [-4.18, 9.27, 32.28], [-3.24, 3.9, 32.23], [-5.16, 4.61, 32.22], [-6.09, 7.9, 31.42], [-4.97, 1.34, 31.09], [-5.27, 5.99, 30.24], [-3.01, 2.61, 30.2], [-7.83, 5.25, 29.9], [-2.9, 6.6, 30.32], [-1.05, 3.92, 29.38], [-4.54, 4.07, 29.03], [-4.14, 9.39, 28.69], [-2.07, 6.43, 28.24], [-5.4, 7.51, 28.33], [-2.78, 1.17, 28.24], [-3.51, 4.79, 27.44], [-9.5, 7.98, 39.12], [-10.24, 2.49, 37.78], [-7.95, 9.2, 37.97], [-12.53, 1.91, 38.21], [-7.92, 3.24, 38.22], [-5.8, 0.55, 37.63], [-9.53, 0.5, 37.04], [-8.99, 5.95, 36.26], [-6.65, 2.49, 36.28], [-10.46, 4.0, 36.16], [-7.56, 7.94, 36.15], [-8.54, 1.23, 35.4], [-12.17, 1.25, 35.08], [-7.82, 9.25, 34.19], [-10.23, 2.58, 34.23], [-10.26, 8.6, 34.25], [-5.37, 9.9, 34.24], [-8.29, 3.91, 33.43], [-11.93, 3.91, 33.05], [-6.65, 2.63, 32.19], [-9.01, 5.9, 32.23], [-8.08, 0.58, 32.2], [-10.02, 1.25, 32.21], [-10.91, 4.55, 31.42], [-9.74, 7.86, 31.1], [-10.28, 2.53, 30.18], [-7.81, 9.21, 30.3], [-12.7, 1.9, 30.27], [-7.87, 3.19, 30.09], [-5.94, 0.59, 29.47], [-9.82, 0.46, 28.97], [-9.47, 5.83, 28.28], [-7.11, 2.09, 28.25], [-10.6, 3.84, 28.17], [-7.31, 8.14, 28.31], [-8.82, 0.98, 27.31], [-14.35, 4.65, 39.12], [-0.54, 9.15, 37.78], [-12.8, 5.87, 37.97], [-2.83, 8.57, 38.21], [-12.77, 9.9, 38.22], [-10.65, 7.22, 37.63], [-14.38, 7.17, 37.04], [-13.84, 2.62, 36.26], [-11.5, 9.15, 36.28], [-0.76, 0.67, 36.16], [-12.41, 4.61, 36.15], [-13.39, 7.89, 35.4], [-2.47, 7.91, 35.08], [-12.67, 5.92, 34.19], [-0.53, 9.24, 34.23], [-0.56, 5.27, 34.25], [-10.22, 6.57, 34.24], [-13.14, 0.58, 33.43], [-2.23, 0.58, 33.05], [-11.45, 9.24, 32.28], [-13.89, 2.61, 32.24], [-12.91, 7.23, 32.24], [-0.29, 7.92, 32.25], [-1.3, 1.29, 31.4], [-0.09, 4.58, 31.06], [-0.55, 9.26, 30.24], [-12.68, 5.91, 30.3], [-2.86, 8.63, 30.4], [-12.75, 9.87, 30.37], [-10.8, 7.2, 29.49], [-14.32, 7.26, 28.98], [-14.06, 2.45, 28.46], [-11.59, 9.1, 28.54], [-0.85, 0.52, 28.26], [-12.5, 4.46, 28.53], [-13.24, 8.05, 27.41]], "relaxed_positions_A": [[-14.34, 0.11, 6.96], [-1.4, 2.49, 7.07], [-6.11, 7.4, 7.0], [-3.58, 7.24, 8.48], [-3.17, 2.5, 8.65], [-4.82, 0.71, 8.67], [-4.57, 4.45, 8.71], [-1.41, 9.2, 9.12], [-1.3, 5.47, 9.42], [-7.17, 7.33, 9.18], [-6.92, 2.99, 9.59], [-2.18, 2.35, 10.86], [-5.43, 7.45, 10.86], [-3.7, 9.96, 11.52], [-3.49, 4.91, 11.6], [-5.37, 2.5, 12.17], [-2.29, 7.5, 12.26], [-6.99, 7.5, 13.5], [-7.08, 2.5, 13.84], [-1.2, 0.55, 13.87], [-1.2, 4.45, 13.87], [-4.84, 9.45, 14.36], [-4.84, 5.55, 14.36], [-3.44, 7.5, 14.39], [-3.35, 2.5, 14.73], [-5.93, 2.5, 15.98], [-1.73, 7.5, 16.07], [-0.0, 0.0, 16.7], [-0.0, 5.0, 16.7], [-1.73, 2.5, 17.33], [-5.93, 7.5, 17.42], [-3.35, 7.5, 18.67], [-3.44, 2.5, 19.0], [-4.84, 0.55, 19.03], [-4.84, 4.45, 19.03], [-1.2, 9.45, 19.53], [-1.2, 5.55, 19.53], [-7.08, 7.5, 19.56], [-6.99, 2.5, 19.9], [-2.29, 2.5, 21.14], [-5.37, 7.5, 21.23], [-3.58, 9.96, 21.84], [-3.69, 4.94, 21.87], [-5.38, 2.45, 22.57], [-2.24, 7.39, 22.56], [-7.01, 7.87, 23.82], [-7.17, 2.36, 24.16], [-1.34, 0.41, 24.0], [-1.44, 4.21, 24.23], [-4.72, 9.47, 24.74], [-5.03, 5.7, 24.48], [-3.43, 7.47, 24.66], [-3.38, 2.18, 25.25], [-6.0, 2.39, 26.33], [-1.71, 7.51, 26.33], [-14.34, 5.17, 26.46], [-7.07, 0.11, 6.96], [-8.68, 2.49, 7.07], [-13.38, 7.4, 7.0], [-10.85, 7.24, 8.48], [-10.45, 2.5, 8.65], [-12.1, 0.71, 8.67], [-11.85, 4.45, 8.71], [-8.69, 9.2, 9.12], [-8.58, 5.47, 9.42], [-14.44, 7.33, 9.18], [-14.2, 2.99, 9.59], [-9.45, 2.35, 10.86], [-12.71, 7.45, 10.86], [-10.97, 9.96, 11.52], [-10.77, 4.91, 11.6], [-12.64, 2.5, 12.17], [-9.57, 7.5, 12.26], [-14.27, 7.5, 13.5], [-14.35, 2.5, 13.84], [-8.48, 0.55, 13.87], [-8.48, 4.45, 13.87], [-12.11, 9.45, 14.36], [-12.11, 5.55, 14.36], [-10.72, 7.5, 14.39], [-10.63, 2.5, 14.73], [-13.21, 2.5, 15.98], [-9.01, 7.5, 16.07], [-7.28, 0.0, 16.7], [-7.28, 5.0, 16.7], [-9.01, 2.5, 17.33], [-13.21, 7.5, 17.42], [-10.63, 7.5, 18.67], [-10.72, 2.5, 19.0], [-12.11, 0.55, 19.03], [-12.11, 4.45, 19.03], [-8.48, 9.45, 19.53], [-8.48, 5.55, 19.53], [-14.35, 7.5, 19.56], [-14.27, 2.5, 19.9], [-9.57, 2.5, 21.14], [-12.64, 7.5, 21.23], [-10.8, 9.94, 21.84], [-10.99, 4.93, 21.85], [-12.69, 2.4, 22.55], [-9.53, 7.35, 22.55], [-14.23, 7.95, 23.82], [-14.51, 2.32, 24.11], [-8.56, 0.45, 23.98], [-8.58, 4.26, 24.44], [-11.87, 9.43, 24.75], [-12.28, 5.59, 24.49], [-10.67, 7.36, 24.68], [-10.69, 2.28, 25.21], [-13.38, 2.37, 26.27], [-9.03, 7.09, 26.41], [-6.69, 5.15, 26.82], [-4.67, 1.33, 39.18], [-5.4, 5.83, 37.83], [-3.11, 2.55, 38.03], [-7.7, 5.25, 38.26], [-3.09, 6.58, 38.28], [-0.97, 3.89, 37.69], [-4.7, 3.85, 37.1], [-4.16, 9.29, 36.32], [-1.82, 5.83, 36.34], [-5.63, 7.34, 36.22], [-2.73, 1.28, 36.2], [-3.7, 4.57, 35.45], [-7.34, 4.59, 35.14], [-2.98, 2.6, 34.25], [-5.4, 5.92, 34.28], [-5.43, 1.94, 34.31], [-0.53, 3.25, 34.3], [-3.46, 7.25, 33.49], [-7.1, 7.25, 33.1], [-1.76, 5.9, 32.29], [-4.19, 9.29, 32.33], [-3.26, 3.9, 32.27], [-5.18, 4.63, 32.25], [-6.11, 7.89, 31.46], [-4.98, 1.35, 31.11], [-5.3, 5.97, 30.24], [-2.99, 2.65, 30.24], [-7.83, 5.23, 29.85], [-2.91, 6.62, 30.33], [-1.04, 3.93, 29.4], [-4.52, 4.06, 29.06], [-4.09, 9.42, 28.65], [-2.02, 6.4, 28.26], [-5.39, 7.53, 28.36], [-2.74, 1.21, 28.26], [-3.52, 4.8, 27.47], [-9.52, 7.99, 39.18], [-10.25, 2.5, 37.83], [-7.96, 9.21, 38.03], [-12.55, 1.92, 38.26], [-7.94, 3.25, 38.28], [-5.82, 0.56, 37.69], [-9.55, 0.51, 37.1], [-9.01, 5.96, 36.32], [-6.67, 2.5, 36.34], [-10.48, 4.01, 36.22], [-7.58, 7.95, 36.2], [-8.55, 1.24, 35.45], [-12.19, 1.25, 35.14], [-7.83, 9.26, 34.25], [-10.25, 2.59, 34.28], [-10.28, 8.61, 34.31], [-5.38, 9.91, 34.3], [-8.31, 3.92, 33.49], [-11.95, 3.92, 33.1], [-6.66, 2.64, 32.21], [-9.03, 5.92, 32.33], [-8.08, 0.59, 32.23], [-10.02, 1.26, 32.24], [-10.9, 4.56, 31.49], [-9.75, 7.85, 31.14], [-10.3, 2.52, 30.23], [-7.83, 9.22, 30.33], [-12.72, 1.89, 30.32], [-7.88, 3.19, 30.08], [-5.91, 0.58, 29.48], [-9.81, 0.45, 29.04], [-9.49, 5.82, 28.27], [-7.1, 2.07, 28.23], [-10.61, 3.81, 28.24], [-7.29, 8.2, 28.34], [-8.87, 0.98, 27.34], [-14.37, 4.66, 39.18], [-0.55, 9.16, 37.83], [-12.81, 5.88, 38.03], [-2.85, 8.58, 38.26], [-12.79, 9.91, 38.28], [-10.67, 7.22, 37.69], [-14.4, 7.18, 37.1], [-13.86, 2.63, 36.32], [-11.52, 9.16, 36.34], [-0.78, 0.68, 36.22], [-12.43, 4.61, 36.2], [-13.4, 7.9, 35.45], [-2.49, 7.92, 35.14], [-12.68, 5.93, 34.25], [-0.55, 9.25, 34.28], [-0.58, 5.27, 34.31], [-10.23, 6.58, 34.3], [-13.16, 0.59, 33.49], [-2.25, 0.59, 33.1], [-11.47, 9.23, 32.33], [-13.89, 2.62, 32.3], [-12.93, 7.22, 32.28], [-0.3, 7.92, 32.28], [-1.32, 1.31, 31.46], [-0.1, 4.6, 31.08], [-0.55, 9.25, 30.29], [-12.7, 5.89, 30.36], [-2.88, 8.65, 30.41], [-12.77, 9.87, 30.4], [-10.82, 7.18, 29.54], [-14.34, 7.24, 28.97], [-14.02, 2.47, 28.48], [-11.59, 9.08, 28.56], [-0.81, 0.54, 28.32], [-12.5, 4.45, 28.57], [-13.26, 8.06, 27.42]], "largest_force_eV_per_A": 0.026}, "run_times": ["structure search with the learned potential PET-MAD and D3 (220 atoms): 578 s on 16 vCPUs (AMD EPYC).", "r²SCAN+rVV10 potentials and edges of a bulk crystal in our DFT code (14 atoms): 10 s on 16 vCPUs (AMD EPYC).", "HSE06 band edges of a bulk crystal in our DFT code (14 atoms): 14 s on 16 vCPUs (AMD EPYC).", "r²SCAN+rVV10 relaxation of a slab in our DFT code, 3 runs (108 to 220 atoms): 100 to 690 s each on 16 vCPUs (AMD EPYC, Intel Xeon).", "r²SCAN+rVV10 single point of a slab in our DFT code (220 atoms): 320 s on 60 vCPUs (AMD EPYC).", "r²SCAN+rVV10 single point of a slab in our DFT code, 2 runs (108 to 112 atoms): 169 to 242 s each on 16 vCPUs (Intel Xeon)."]}